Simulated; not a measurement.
{"formula": "RaCmF5", "space_group": "C2/c", "property": "effective masses", "method": {"name": "r²SCAN without spin–orbit coupling or phonons, as the bare bands' conductivity masses, averaged over each edge's carriers at 300 K", "program": "The DFT code and BoltzTraP2 26.3.1"}, "notes": ["A carrier's mass is the harmonic mean over directions.", "The distance to the next band is the least at one k-point, among the states within 0.1 eV of the edge.", "The moments are held in their order, which a real crystal may have lost at 300 K. Another order, even of nearly the same energy, can halve or double a heavy mass.", "Values are capped at 50 mₑ. A heavier mass is only rough, and the interpolation's noise can make it far too light.", "In reality an actinide's 5f bands are much changed by spin–orbit coupling and by correlation, which are left out, so the figures for any edge that is made of them are only a rough guide.", "The remaining notes are on the crystal's structure and ground state.", "Nearly all the compounds of Cm and Ra from which the hull is built are copies of like elements' compounds, so a missing competing phase is likelier than usual.", "The gap of a halide in r²SCAN is typically 25 to 35% too narrow, by our tests.", "With spin–orbit coupling a gap in r²SCAN is usually too narrow, so it needn't be nearer the real one than the gap without.", "r²SCAN can choose the wrong magnetic order, or give one to a crystal that really has none."], "caution": "Some of these results are doubtful; see the notes after them.", "values": {"electron_mass_mₑ": "over 50", "electron_masses_by_direction_mₑ": {"normal to the ab plane": "over 50", "along a": "over 50", "along b": "over 50"}, "electron_density_of_states_mass_mₑ": 45, "effective_density_of_conduction_states_at_300_K_per_cm3": 7.6e+21, "distance_to_the_next_conduction_band_of_its_spin_eV": 0.0, "hole_mass_mₑ": "over 50", "hole_masses_by_direction_mₑ": {"at 5° from [10−1]": "over 50", "at 11° from [101]": "over 50", "along b": "over 50"}, "hole_density_of_states_mass_mₑ": 30, "effective_density_of_valence_states_at_300_K_per_cm3": 4.2e+21, "distance_to_the_next_valence_band_of_its_spin_eV": 0.0}, "structure": {"cell": {"a": 4.557, "b": 16.77, "c": 6.111, "beta": 92.47}, "sites": [["Ra", "4e", 0, 0.1734, 0.25], ["Cm", "4e", 0, 0.4257, 0.25], ["F", "4e", 0, 0.8802, 0.25], ["F", "8f", 0.0108, 0.315, 0.0098], ["F", "8f", 0.2276, 0.4644, 0.5932]], "relaxed_in": "r²SCAN", "starting_structure": "a guess, made by putting other elements into another crystal's structure, with its cell estimated from like compounds, by learned potentials and a fit to DFT's volumes"}, "ground_state": {"method": "r²SCAN", "program": "dft", "energy_above_hull_meV_per_atom": 16, "magnetic_order": "antiferromagnetic"}, "notes_on_the_results": {"notes": ["Electrons: 200 mₑ normal to the ab plane, 720 along a and 4200 along b, with a harmonic mean of 450. Their density-of-states mass, with all bands and valleys, is 45.1 mₑ. At the edge's own wavevector, the next band of its spin lies 0.01 eV higher. Among the states within 0.1 eV of the edge, that vertical distance falls to zero.", "Holes: 170 mₑ at 5° from [10−1], 400 at 11° from [101] and 520 along b, with a harmonic mean of 290. Their density-of-states mass, with all bands and valleys, is 30.3 mₑ. At the edge's own wavevector, the next band of its spin lies 0.02 eV lower. Among the states within 0.1 eV of the edge, that vertical distance falls to zero.", "The magnetic cell is twice as large as the crystal's primitive cell. That folds the bands, so the next band can be the same one, brought from another wavevector.", "A check of the slopes at some points suggests that the interpolation makes the holes about 9% too heavy.", "The remaining notes are on the crystal's structure and ground state.", "The ground state's band edges weren't searched for again with spin–orbit coupling, so its gap with that may be too wide."], "on_the_method": {"known_error": "We have no test on magnets or on bands as narrow as its electrons' and holes', whose masses depend strongly on the functional, and whose real carriers often hop as small polarons."}}, "run_times": {"this_property": ["r²SCAN single point with band energies, 6 runs (28 atoms, 120 k-points, spin-polarised): from 1.9 min (bands at 160 k-points) to 3.4 min (bands at 43 k-points) on 16 vCPUs, summing to 14 min.", "BoltzTraP2, band interpolation and Boltzmann transport (28 atoms, 58 bands, 68 irreducible k-points): 7 s on 4 vCPUs (AMD EPYC).", "Together these used 3.7 vCPU-hours."]}}